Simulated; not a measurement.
{"material": "R-3m Bi₂Te₃(0001) on P4/nmm WO₃(001)", "family": "junctions of semiconductors and insulators", "design": {"substrate": "WO3", "film": "Bi2Te3", "fit": 1}, "method": "One abrupt interface between two stoichiometric slabs in vacuum, at 0 K, with the film strained to the substrate. Indices are on the axes of each space group's standard setting. Each crystal was relaxed beforehand in r²SCAN+rVV10 in VASP. The learned potential PET-MAD ranked its faces and endings, and with D3 chose the arrangement, and but for magnetic metals and some other magnets set the film's thinning and inner displacements and each slab's far face, which DFT holds as they are. r²SCAN+rVV10 in our DFT code (PAW, 480 eV, dipole correction) relaxed up to 6 Å on each side of the interface, and the same atoms of each slab alone, for up to three pairs of endings. The values are those of the pair with the highest work of separation less the cost of its two cuts, which is the potential's less what the bare slabs gain in DFT. Band edges are those of the unstrained bulk crystals in HSE06, plus any spin–orbit shift, lined up by the atoms' potentials in each slab's middle, and followed to the interface along any field there. The spin–orbit shifts of Bi₂Te₃ are HSE06's own, on that build. They're how far the whole zone's edges move, against the mean potential, when the coupling is turned on. The spin–orbit shifts of WO₃ are from r²SCAN in VASP.", "check_against_measurements": {"summary": "The valence offsets were compared with published measurements on 103 pairs, whatever face was measured, and the conduction offsets on 40, many of them derived from measured gaps. They were 0.91 and 0.93 eV off (root mean square). Half of the valence offsets were within 0.38 eV, but 19 missed by over 1 eV, and the worst by 3.9 eV. Sorted afterwards, those with a face that is said to be made neutral by a partly filled plane, or with a warning of a field, did no better than predicting no change, and those with a gap of over 6 eV were about 1.2 eV off. The work and the dipole are unchecked. About a fifth of the library was added after this comparison: most of its magnets, ordered alloys and semimetals, every crystal of over 24 atoms, and those with Pr, Nd or a noble gas.", "properties": {"valence offset": {"bar": "missed, with a mean error in a change of 0.92 eV, against a bar of 0.35 and 1.76 for predicting no change", "least_change_taken_as_resolved": "0.95 eV"}, "conduction offset": {"bar": "missed, with a mean error in a change of 0.70 eV, against a bar of 0.35 and 1.42 for predicting no change", "least_change_taken_as_resolved": "0.95 eV"}}}, "known_limit": "Our DFT code often warns that a k-mesh, which is shifted off Γ, lacks the crystal's symmetry. For 107 bulk crystals with that warning, the HSE06 gaps were within 0.1 eV of VASP's. Its effect on the slabs is untested.", "warnings": ["Nothing tests how far the two crystals would react in time, or whether this interface could be grown. Other faces, endings or oxygen contents can give very different values."], "caution": "Some of these results are doubtful; see the notes after them.", "substrate": {"formula": "WO3", "space_group": "P4/nmm", "lattice_lengths_A": [5.302, 5.302, 3.92], "face": "(001)", "cells_in_the_ending": 1, "outer_planes_before_relaxing": "O, WO₄ at 2.0 Å, W at 2.3 Å (the cut goes through a plane of O₂, and leaves it partly filled, with O)", "on_the_relaxed_bare_face": "each element's outermost atom lies at a depth of 0.0 Å for O and 1.7 Å for W", "hse06_gap_eV": 1.66, "r2scan_rvv10_gap_without_spin_orbit_coupling_eV": 0.94, "spin_orbit_coupling_included": true, "bare_ionisation_energy_eV": 8.54, "bare_electron_affinity_eV": 6.88}, "film": {"formula": "Bi2Te3", "space_group": "R-3m", "lattice_lengths_A": [4.393, 4.393, 31.582], "face": "(0001)", "cells_in_the_ending": 1, "outer_planes_before_relaxing": "Te, Bi at 1.7 Å", "on_the_relaxed_bare_face": "each element's outermost atom lies at a depth of 0.0 Å for Te and 1.7 Å for Bi", "note": "The lattice lengths are the unstrained crystal's, and the bare levels the strained film's.", "hse06_gap_eV": 0.08, "r2scan_rvv10_gap_without_spin_orbit_coupling_eV": 0.72, "spin_orbit_coupling_included": true, "bare_ionisation_energy_eV": 5.33, "bare_electron_affinity_eV": 5.25}, "fit": "5 cells of Bi₂Te₃(0001) on 3 of WO₃(001), with [10-10] along [110], in 84.3 Å² and 219 atoms; the film is strained by +2.4% and −1.5% in the plane and −0.5% along its normal", "values": {"valence_offset_eV": 1.83, "conduction_offset_eV": 0.25, "work_of_separation_J_per_m2": 0.23, "shortest_distance_across_A": 3.06, "interface_dipole_eV": -1.38, "alignment": "a broken gap (type III), with the lower conduction edge in WO₃ and the higher valence edge in Bi₂Te₃"}, "standard_errors": {"valence_offset_eV": 0.2, "conduction_offset_eV": 0.2, "interface_dipole_eV": 0.2}, "definitions": {"valence_offset_eV": "The film's valence edge less the substrate's.", "conduction_offset_eV": "The film's conduction edge less the substrate's.", "work_of_separation_J_per_m2": "The energy to part the interface into two relaxed slabs, with the film still strained.", "shortest_distance_across_A": "The shortest distance between an atom of the substrate and one of the film.", "interface_dipole_eV": "How far joining raises the film's levels against the substrate's, from where a common vacuum level puts them.", "standard_errors": "Rough allowances for tied endings, a field in a slab, charge in r²SCAN's bands or a semimetal's gap on the k-mesh. They aren't statistical, and leave out the method's own error."}, "search": ["the learned potential PET-MAD, with D3's dispersion, relaxed 32 placings, and has a work of separation of 0.28 J/m² for this one", "WO₃ ends, before relaxing and in one cell of its face, in O, WO₄ at 2.0 Å, W at 2.3 Å (the cut goes through a plane of O₂, and leaves it partly filled, with O)", "Bi₂Te₃ ends, before relaxing and in one cell of its face, in Te, Bi at 1.7 Å"], "other_endings": [], "bonding": "shortest distance across 3.06 Å (Te–O, the film's atom first); contacts within 1.17 times their covalent radii and 0.7 Å of both atoms' shortest: none", "structure": {"cell_A": [[5.302, 5.302, 0.0], [-10.605, 5.302, 0.0], [0.0, 0.0, 69.12]], "symbols": "O W O O O O W O O W O O O O W O O W O O O O W O O W O O O O W O O W O O O O W O O W O O O O W O O W O O O O W O O W O O O O W O O W O O O O W O O W O O O O W O O W O O O O W O O W O O O O W O O W O O O O W O O W O O O O W O O W O O O O W O O W O O O O W O O W O O O O W O O W O O O O W O Te Bi Te Bi Te Te Bi Te Bi Te Te Bi Te Bi Te Te Bi Te Bi Te Te Bi Te Bi Te Te Bi Te Bi Te Te Bi Te Bi Te Te Bi Te Bi Te Te Bi Te Bi Te Te Bi Te Bi Te Te Bi Te Bi Te Te Bi Te Bi Te Te Bi Te Bi Te Te Bi Te Bi Te Te Bi Te Bi Te", "substrate_atoms": 144, "positions_from_the_learned_potential_A": [[-5.3, 7.95, 7.32], [-5.3, 7.96, 9.0], [-1.35, 6.6, 9.28], [-3.95, 6.6, 9.28], [-3.96, 9.31, 9.27], [-6.66, 4.0, 9.27], [-2.65, 5.3, 9.69], [-5.31, 7.96, 11.32], [-2.65, 5.3, 11.41], [-5.3, 7.95, 13.08], [-1.33, 6.63, 13.33], [-3.98, 6.63, 13.33], [-3.98, 9.28, 13.33], [-6.63, 3.98, 13.33], [-2.65, 5.3, 13.59], [-5.3, 7.95, 15.25], [-2.65, 5.3, 15.34], [-5.3, 7.95, 17.0], [-1.33, 6.63, 17.26], [-3.98, 6.63, 17.26], [-3.98, 9.28, 17.26], [-6.63, 3.98, 17.26], [-2.65, 5.3, 17.51], [-5.3, 7.95, 19.17], [-2.65, 5.3, 19.26], [-5.3, 7.95, 20.92], [-1.33, 6.63, 21.18], [-3.98, 6.63, 21.18], [-3.98, 9.28, 21.18], [-6.63, 3.98, 21.18], [-2.65, 5.3, 21.43], [-5.3, 7.95, 23.09], [-2.65, 5.3, 23.18], [-5.3, 7.95, 24.84], [-1.33, 6.63, 25.1], [-3.98, 6.63, 25.1], [-3.98, 9.28, 25.1], [-6.63, 3.98, 25.1], [-2.65, 5.31, 25.42], [-5.24, 8.02, 27.11], [-2.65, 5.31, 27.17], [-5.3, 7.96, 28.82], [-1.31, 6.64, 29.28], [-3.99, 6.66, 29.24], [-4.0, 9.26, 29.34], [-6.61, 3.96, 29.23], [-2.68, 5.27, 29.48], [-2.7, 5.24, 31.18], [-0.0, 2.65, 7.32], [0.01, 2.65, 9.0], [-6.66, 6.6, 9.28], [-9.25, 6.6, 9.28], [1.35, 4.01, 9.27], [3.94, 4.0, 9.27], [-7.95, 5.3, 9.69], [-0.0, 2.66, 11.32], [-7.95, 5.3, 11.41], [0.0, 2.65, 13.08], [-6.63, 6.63, 13.33], [1.33, 1.33, 13.33], [1.33, 3.98, 13.33], [-6.63, 9.28, 13.33], [-7.95, 5.3, 13.59], [0.0, 2.65, 15.25], [-7.95, 5.3, 15.34], [0.0, 2.65, 17.0], [-6.63, 6.63, 17.26], [1.33, 1.33, 17.26], [1.33, 3.98, 17.26], [-6.63, 9.28, 17.26], [-7.95, 5.3, 17.51], [0.0, 2.65, 19.17], [-7.95, 5.3, 19.26], [0.0, 2.65, 20.92], [-6.63, 6.63, 21.18], [1.33, 1.33, 21.18], [1.33, 3.98, 21.18], [-6.63, 9.28, 21.18], [-7.95, 5.3, 21.43], [0.0, 2.65, 23.09], [-7.95, 5.3, 23.18], [0.0, 2.65, 24.84], [-6.63, 6.63, 25.1], [1.33, 1.33, 25.1], [1.33, 3.98, 25.1], [-6.63, 9.28, 25.1], [-7.96, 5.3, 25.42], [-0.03, 2.63, 27.11], [-7.97, 5.28, 27.17], [0.02, 2.67, 28.81], [-6.6, 6.66, 29.13], [1.3, 1.35, 29.23], [1.3, 3.96, 29.18], [-6.6, 9.27, 29.24], [-7.95, 5.3, 29.47], [-7.84, 5.42, 31.17], [-0.0, 7.95, 7.32], [-5.3, 2.65, 9.0], [-1.35, 1.3, 9.28], [1.35, 6.6, 9.28], [-3.96, 4.01, 9.27], [-1.36, 4.0, 9.27], [2.66, 5.3, 9.69], [-5.31, 2.66, 11.32], [2.65, 5.3, 11.41], [-0.0, 7.95, 13.08], [-1.33, 1.33, 13.33], [1.33, 6.63, 13.33], [-3.98, 3.98, 13.33], [-1.33, 3.98, 13.33], [2.65, 5.3, 13.59], [-0.0, 7.95, 15.25], [2.65, 5.3, 15.34], [-0.0, 7.95, 17.0], [-1.33, 1.33, 17.26], [1.33, 6.63, 17.26], [-3.98, 3.98, 17.26], [-1.33, 3.98, 17.26], [2.65, 5.3, 17.51], [-0.0, 7.95, 19.17], [2.65, 5.3, 19.26], [-0.0, 7.95, 20.92], [-1.33, 1.33, 21.18], [1.33, 6.63, 21.18], [-3.98, 3.98, 21.18], [-1.33, 3.98, 21.18], [2.65, 5.3, 21.43], [-0.0, 7.95, 23.09], [2.65, 5.3, 23.18], [-0.0, 7.95, 24.84], [-1.33, 1.33, 25.1], [1.33, 6.63, 25.1], [-3.98, 3.98, 25.1], [-1.33, 3.98, 25.1], [2.65, 5.3, 25.42], [-0.05, 7.92, 27.11], [2.67, 5.31, 27.17], [-0.03, 7.93, 28.82], [-1.3, 1.36, 29.3], [1.31, 6.66, 29.22], [-4.02, 3.95, 29.2], [-1.31, 3.95, 29.22], [2.67, 5.33, 29.47], [2.59, 5.27, 31.18], [1.81, 5.54, 61.8], [-4.22, 2.69, 60.11], [-1.78, 1.95, 58.05], [1.73, 5.46, 56.02], [-4.3, 2.61, 54.32], [-1.77, 1.96, 51.32], [-2.5, 4.42, 49.61], [-4.27, 2.64, 47.58], [-1.81, 1.92, 45.55], [-2.54, 4.38, 43.84], [-4.25, 2.66, 40.84], [-1.79, 1.94, 39.13], [1.72, 5.47, 37.16], [-4.32, 2.6, 35.07], [-1.84, 1.92, 33.4], [-6.67, 3.42, 61.8], [-7.4, 5.87, 60.11], [-4.96, 5.14, 58.05], [-1.45, 8.64, 56.02], [-7.48, 5.79, 54.32], [-4.95, 5.14, 51.32], [-5.68, 7.6, 49.61], [-7.45, 5.82, 47.58], [-4.99, 5.1, 45.55], [-5.72, 7.56, 43.84], [-7.43, 5.85, 40.84], [-4.97, 5.12, 39.13], [-1.47, 8.6, 37.13], [-7.54, 5.74, 35.02], [-5.11, 5.02, 33.36], [-2.43, 4.48, 61.8], [-3.16, 6.93, 60.11], [-0.71, 6.2, 58.05], [-2.51, 4.4, 56.02], [-3.24, 6.85, 54.32], [-0.71, 6.2, 51.32], [-1.44, 8.66, 49.61], [-3.21, 6.88, 47.58], [-0.75, 6.16, 45.55], [-1.48, 8.62, 43.84], [-3.19, 6.91, 40.84], [-0.73, 6.18, 39.13], [-2.5, 4.39, 37.16], [-3.28, 6.79, 35.03], [-0.75, 6.14, 33.4], [0.75, 1.3, 61.8], [0.02, 3.75, 60.11], [2.47, 3.01, 58.05], [0.67, 1.21, 56.02], [-0.06, 3.67, 54.32], [2.47, 3.02, 51.32], [1.75, 5.48, 49.61], [-0.03, 3.7, 47.58], [2.43, 2.98, 45.55], [1.71, 5.44, 43.84], [-0.01, 3.72, 40.84], [2.45, 3.0, 39.13], [0.63, 1.2, 37.13], [-0.07, 3.65, 35.07], [2.35, 2.86, 33.36], [-5.61, 7.67, 61.8], [4.27, 4.81, 60.11], [-3.9, 9.38, 58.05], [-5.7, 7.58, 56.02], [4.18, 4.73, 54.32], [-3.89, 9.38, 51.32], [0.69, 1.23, 49.61], [4.21, 4.76, 47.58], [-3.93, 9.35, 45.55], [0.65, 1.19, 43.84], [4.24, 4.78, 40.84], [-3.91, 9.36, 39.13], [-5.73, 7.55, 37.1], [4.12, 4.69, 35.03], [-4.06, 9.22, 33.38]], "relaxed_positions_A": [[-5.3, 7.95, 7.32], [-5.3, 7.96, 9.0], [-1.35, 6.6, 9.28], [-3.95, 6.6, 9.28], [-3.96, 9.31, 9.27], [-6.66, 4.0, 9.27], [-2.65, 5.3, 9.69], [-5.31, 7.96, 11.32], [-2.65, 5.3, 11.41], [-5.3, 7.95, 13.08], [-1.33, 6.63, 13.33], [-3.98, 6.63, 13.33], [-3.98, 9.28, 13.33], [-6.63, 3.98, 13.33], [-2.65, 5.3, 13.59], [-5.3, 7.95, 15.25], [-2.65, 5.3, 15.34], [-5.3, 7.95, 17.0], [-1.33, 6.63, 17.26], [-3.98, 6.63, 17.26], [-3.98, 9.28, 17.26], [-6.63, 3.98, 17.26], [-2.65, 5.3, 17.51], [-5.3, 7.95, 19.17], [-2.65, 5.3, 19.26], [-5.3, 7.95, 20.92], [-1.33, 6.63, 21.18], [-3.98, 6.63, 21.18], [-3.98, 9.28, 21.18], [-6.63, 3.98, 21.18], [-2.65, 5.3, 21.43], [-5.3, 7.95, 23.09], [-2.65, 5.3, 23.18], [-5.3, 7.95, 24.84], [-1.33, 6.63, 25.1], [-3.98, 6.63, 25.1], [-3.98, 9.28, 25.1], [-6.63, 3.98, 25.1], [-2.65, 5.3, 25.38], [-5.26, 7.99, 27.03], [-2.65, 5.31, 27.13], [-5.3, 7.96, 28.75], [-1.31, 6.65, 29.2], [-4.0, 6.66, 29.18], [-3.99, 9.26, 29.23], [-6.61, 3.95, 29.17], [-2.65, 5.3, 29.43], [-2.7, 5.24, 31.13], [-0.0, 2.65, 7.32], [0.01, 2.65, 9.0], [-6.66, 6.6, 9.28], [-9.25, 6.6, 9.28], [1.35, 4.01, 9.27], [3.94, 4.0, 9.27], [-7.95, 5.3, 9.69], [-0.0, 2.66, 11.32], [-7.95, 5.3, 11.41], [0.0, 2.65, 13.08], [-6.63, 6.63, 13.33], [1.33, 1.33, 13.33], [1.33, 3.98, 13.33], [-6.63, 9.28, 13.33], [-7.95, 5.3, 13.59], [0.0, 2.65, 15.25], [-7.95, 5.3, 15.34], [0.0, 2.65, 17.0], [-6.63, 6.63, 17.26], [1.33, 1.33, 17.26], [1.33, 3.98, 17.26], [-6.63, 9.28, 17.26], [-7.95, 5.3, 17.51], [0.0, 2.65, 19.17], [-7.95, 5.3, 19.26], [0.0, 2.65, 20.92], [-6.63, 6.63, 21.18], [1.33, 1.33, 21.18], [1.33, 3.98, 21.18], [-6.63, 9.28, 21.18], [-7.95, 5.3, 21.43], [0.0, 2.65, 23.09], [-7.95, 5.3, 23.18], [0.0, 2.65, 24.84], [-6.63, 6.63, 25.1], [1.33, 1.33, 25.1], [1.33, 3.98, 25.1], [-6.63, 9.28, 25.1], [-7.96, 5.3, 25.38], [-0.02, 2.63, 27.03], [-7.96, 5.29, 27.13], [-0.0, 2.65, 28.75], [-6.6, 6.66, 29.09], [1.3, 1.35, 29.17], [1.3, 3.95, 29.12], [-6.6, 9.26, 29.18], [-7.95, 5.31, 29.43], [-7.86, 5.4, 31.12], [-0.0, 7.95, 7.32], [-5.3, 2.65, 9.0], [-1.35, 1.3, 9.28], [1.35, 6.6, 9.28], [-3.96, 4.01, 9.27], [-1.36, 4.0, 9.27], [2.66, 5.3, 9.69], [-5.31, 2.66, 11.32], [2.65, 5.3, 11.41], [0.0, 7.95, 13.08], [-1.33, 1.33, 13.33], [1.33, 6.63, 13.33], [-3.98, 3.98, 13.33], [-1.33, 3.98, 13.33], [2.65, 5.3, 13.59], [0.0, 7.95, 15.25], [2.65, 5.3, 15.34], [0.0, 7.95, 17.0], [-1.33, 1.33, 17.26], [1.33, 6.63, 17.26], [-3.98, 3.98, 17.26], [-1.33, 3.98, 17.26], [2.65, 5.3, 17.51], [0.0, 7.95, 19.17], [2.65, 5.3, 19.26], [0.0, 7.95, 20.92], [-1.33, 1.33, 21.18], [1.33, 6.63, 21.18], [-3.98, 3.98, 21.18], [-1.33, 3.98, 21.18], [2.65, 5.3, 21.43], [0.0, 7.95, 23.09], [2.65, 5.3, 23.18], [0.0, 7.95, 24.84], [-1.33, 1.33, 25.1], [1.33, 6.63, 25.1], [-3.98, 3.98, 25.1], [-1.33, 3.98, 25.1], [2.65, 5.3, 25.38], [-0.02, 7.93, 27.03], [2.66, 5.31, 27.13], [-0.0, 7.95, 28.75], [-1.31, 1.35, 29.2], [1.3, 6.65, 29.17], [-4.01, 3.95, 29.12], [-1.3, 3.95, 29.17], [2.65, 5.3, 29.43], [2.6, 5.26, 31.13], [1.83, 5.56, 61.75], [-4.21, 2.71, 60.05], [-1.76, 1.97, 58.0], [1.74, 5.47, 55.97], [-4.29, 2.62, 54.27], [-1.76, 1.97, 51.26], [-2.48, 4.43, 49.55], [-4.26, 2.65, 47.52], [-1.8, 1.94, 45.49], [-2.52, 4.39, 43.79], [-4.24, 2.68, 40.79], [-1.78, 1.96, 39.08], [1.73, 5.47, 37.09], [-4.32, 2.6, 35.03], [-1.84, 1.92, 33.34], [-6.66, 3.44, 61.75], [-7.39, 5.89, 60.05], [-4.94, 5.15, 58.0], [-1.44, 8.65, 55.97], [-7.47, 5.8, 54.27], [-4.94, 5.15, 51.26], [-5.67, 7.61, 49.55], [-7.44, 5.83, 47.52], [-4.98, 5.12, 45.49], [-5.71, 7.57, 43.79], [-7.42, 5.86, 40.79], [-4.96, 5.14, 39.08], [-1.47, 8.61, 37.06], [-7.54, 5.74, 34.97], [-5.1, 5.02, 33.31], [-2.42, 4.5, 61.75], [-3.15, 6.95, 60.05], [-0.7, 6.21, 58.0], [-2.5, 4.41, 55.97], [-3.23, 6.86, 54.27], [-0.7, 6.21, 51.26], [-1.42, 8.67, 49.55], [-3.2, 6.89, 47.52], [-0.74, 6.18, 45.49], [-1.46, 8.63, 43.79], [-3.18, 6.92, 40.79], [-0.72, 6.2, 39.08], [-2.5, 4.4, 37.09], [-3.28, 6.8, 35.0], [-0.75, 6.14, 33.34], [0.77, 1.32, 61.75], [0.04, 3.77, 60.05], [2.48, 3.03, 58.0], [0.68, 1.23, 55.97], [-0.05, 3.68, 54.27], [2.48, 3.03, 51.26], [1.76, 5.49, 49.55], [-0.02, 3.71, 47.52], [2.45, 3.0, 45.49], [1.72, 5.45, 43.79], [0.01, 3.74, 40.79], [2.46, 3.02, 39.08], [0.64, 1.2, 37.06], [-0.07, 3.66, 35.03], [2.35, 2.87, 33.31], [-5.6, 7.68, 61.75], [4.28, 4.83, 60.05], [-3.88, 9.39, 58.0], [-5.68, 7.59, 55.97], [4.19, 4.74, 54.27], [-3.88, 9.39, 51.26], [0.7, 1.25, 49.55], [4.22, 4.77, 47.52], [-3.92, 9.36, 45.49], [0.66, 1.21, 43.79], [4.25, 4.8, 40.79], [-3.9, 9.38, 39.08], [-5.72, 7.55, 37.03], [4.13, 4.7, 35.0], [-4.07, 9.21, 33.33]], "largest_force_eV_per_A": 0.075}, "notes_on_the_results": {"warnings": ["The slab of WO₃ carries a field, by which its levels are put 0.13 eV lower at the interface than in its middle. The values are less sure for that.", "WO₃'s bare levels, and so the dipole, are those of its partly filled plane, and may be far from a real surface's. So may the line-up, where the crystals hardly bond.", "Spin–orbit coupling may close or invert Bi₂Te₃'s gap, so its edges may be out by a few tenths of an eV.", "In r²SCAN's narrower gaps the two crystals' bands overlap, so charge that passes between them may make the offsets too small.", "The comparison with measurements had no search of the whole zone, and took every spin–orbit shift from r²SCAN, so it doesn't test how the edges of Bi₂Te₃ are found here."]}, "run_times": ["structure search with the learned potential PET-MAD and D3 (219 atoms): 641 s on 16 vCPUs (AMD EPYC).", "r²SCAN+rVV10 potentials and edges of a bulk crystal in our DFT code, 2 runs (5 to 8 atoms): 7 to 8 s each on 16 vCPUs (AMD EPYC, Intel Xeon).", "HSE06 band edges of a bulk crystal in our DFT code, 2 runs (5 to 8 atoms): 5 to 10 s each on 16 vCPUs (AMD EPYC).", "r²SCAN+rVV10 relaxation of a slab in our DFT code, 3 runs (75 to 219 atoms): 85 to 1,800 s each on 16 vCPUs (AMD EPYC).", "r²SCAN+rVV10 single point of a slab in our DFT code (219 atoms): 236 s on 60 vCPUs (Intel Xeon).", "r²SCAN+rVV10 single point of a slab in our DFT code, 2 runs (75 to 144 atoms): 92 to 102 s each on 16 vCPUs (AMD EPYC).", "HSE06 band edges of WO₃, at listed points and over the zone, in our DFT code (8 atoms): 8 s on 16 vCPUs (AMD EPYC).", "HSE06 band edges of Bi₂Te₃, at listed points and over the zone, in our DFT code (5 atoms): 14 s on 16 vCPUs (AMD EPYC).", "HSE06 band edges of Bi₂Te₃ over the zone, without and with spin–orbit coupling, each started from r²SCAN, in our DFT code (5 atoms): 174 s on 16 vCPUs (Intel Xeon)."]}